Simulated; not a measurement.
{"formula": "Y5Rh6In", "space_group": "Immm", "property": "orbital make-up of the electronic states", "method": {"name": "r²SCAN, with Löwdin's projections of the states", "program": "our DFT code", "known_error": "In our tests on 61 crystals, our DFT code and VASP agreed within 0.05 eV on a centre and 1 point on a share nine times in ten, but another choice of orbitals often changes a share by 10 to 60% of itself, and typically moves a centre by 0.1 eV, or by 0.3 for an early metal's d and 0.7 for a metal's p."}, "notes": ["Our DFT code projects the states on free atoms' orbitals, made orthogonal by Löwdin's method, and our own script averages over energy, so counts and shares are approximate.", "A shell's centre is the mean energy of the middle 80% of its filled states, over all its element's atoms, and its marks are the means around their 10% and 90% points. Its count includes its share of the bonds, so a formally empty shell has one too.", "Energies are from the Fermi level, and states are counted down to −12 eV, or −17 for Y 4d, In 5s and In 5p. A shell may have gaps between its marks, so its centre is a mean and needn't be a level. Weight in a distant band can pull a mark far out, and the centre too.", "Densities of states are of both spins, and are converged to about 5%, except beside narrow peaks and in dips. Those at the Fermi level are averaged over about 0.1 eV, so beside a steep edge they take in its tail.", "The rest of the states lies in shells that aren't named, such as most elements' outer s, or in no orbital, as between the atoms. Most metals' empty p shells aren't projected on, so their neighbours' counts and shares take in part of that weight.", "The d shell of Y is wide enough to take in part of the neighbours' states, so its weight in the filled states and at the Fermi level can be too high.", "These states are calculated without spin–orbit coupling, which would split In 5p."], "values": {"filled_shells": {"Y 4d": {"electrons_per_atom": 2.0, "centre_eV": -2.72, "lower_mark_eV": -4.1, "upper_mark_eV": -0.8}, "Rh 4d": {"electrons_per_atom": 8.4, "centre_eV": -2.54, "lower_mark_eV": -3.6, "upper_mark_eV": -1.5}, "In 5s": {"electrons_per_atom": 1.1, "centre_eV": -6.54, "lower_mark_eV": -7.3, "upper_mark_eV": -2.5}, "In 5p": {"electrons_per_atom": 2.1, "centre_eV": -3.23, "lower_mark_eV": -4.6, "upper_mark_eV": -0.9}}, "states_at_the_fermi_level_per_eV_per_atom": 0.39, "mean_states_per_eV_per_atom_in_ranges_from_the_fermi_level": {"−1.5 to 0 eV": 0.44, "−0.3 to 0 eV": 0.29, "0 to 0.3 eV": 0.59, "0 to 1.5 eV": 0.6}, "shares_at_the_fermi_level_percent": {"Rh 4d": 43, "Y 4d": 31, "In 5p": 6, "In 5s": 1, "the rest": 18}, "states_at_the_fermi_level_per_eV_per_atom_of_its_element": {"Y 4d": 0.3, "Rh 4d": 0.34, "In 5s": 0.048, "In 5p": 0.3}}, "structure": {"cell": {"a": 4.768, "b": 6.788, "c": 14.28}, "sites": [["Y", "2a", 0, 0, 0], ["Y", "4i", 0, 0, 0.3432], ["Y", "4j", 0.5, 0, 0.1703], ["Rh", "4h", 0, 0.2555, 0.5], ["Rh", "8l", 0, 0.2498, 0.1654], ["In", "2d", 0.5, 0, 0.5]], "relaxed_in": "r²SCAN", "starting_structure": "a guess, made by putting other elements into another crystal's structure, and relaxing or resizing it with learned potentials"}, "ground_state": {"method": "r²SCAN", "program": "our DFT code", "energy_above_hull_meV_per_atom": 13, "magnetic_order": "none"}, "notes_on_the_results": {"notes": ["Within 1.5 eV of the Fermi level the density of states, per eV and atom and averaged over about 0.1 eV, is highest (0.90) at the lower end of that range. Within 1.5 eV of the Fermi level it is lowest (0.27) at −0.15 eV."]}, "run_times": {"this_property": ["Our DFT code, r²SCAN single point with density of states (12 atoms, 8×8×8 k-mesh, 15×15×15 k-mesh for the density of states): 59 s on 16 vCPUs (AMD EPYC)."]}}